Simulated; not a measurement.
{"title": "Ordered monolayers of R–CH=CH₂ (R = 11-hydroxyundecyl) on Ge(100)-(2×1), with one H on each dimer atom", "method": "Plane-wave PAW DFT in VASP 6.6.1, at 0 K with no vibrations. rev-vdW-DF2 relaxed the structures, and r²SCAN+rVV10, optB88-vdW and BEEF-vdW are single points on those. The three vdW-DFs use VASP's recommended PAW datasets at 500 eV, and r²SCAN+rVV10 harder ones at 600 eV. The single points have real-space projectors, a dipole correction and on a metal a finer mesh of k-points than the relaxations. Smearing is Gaussian, of 0.15 eV on a metal and otherwise 0.03, and energies are extrapolated to none. At each density, rigid molecules with extended chains were packed from random starts, the learned potential PET-MAD-S with D3 relaxed and varied the best of those, and DFT relaxed the lowest few. The free molecule is the lowest of up to four conformers, with its chain extended.", "known_errors": "This kind of calculation missed our marks against measured monolayers, each of which was compared at its measured density, or else at the one with the lowest energy per molecule. For 33 layers the change of work function was off by 0.5 to 0.6 eV (69 to 87%, by the functional), mostly too negative, which is about as poor as guessing one value. Only 8 of those were measured from a clean face, and there rev-vdW-DF2 was off by 0.4 eV (56%). The tilts of 22 were off by 23° (109%), mostly too large. The thicknesses of 13 were off by 18%, and the densities of 18 by 19%, both mostly too small. The energies are unchecked. A second, harder search of 55 random layers found a packing over 0.1 eV lower for 3 of them, by up to 0.3 eV (16%). It moved their changes of work function, which depend strongly on the packing, by about 0.14 eV (12%) on average, and by up to 1.6 eV. Finer k-points moved 16 layers' energies by at most 0.02 eV (0.3% on average). The layer is a perfect crystal with at most three molecules in its cell, on a flat face. So small a cell can space the heads unevenly, which overstates a layer's crowding. A real layer has disordered chains, domains and pinholes, and may rebuild the face, as thiolates do on Cu, Ag and Au by binding adatoms. The search started from the stated form of the head, with acidic protons free to move, so another form may be lower. No barrier to forming the layer, or to its falling apart, was calculated. The energies leave out the entropy that a gas loses on binding, and any solvent, so they don't by themselves say which density forms. ", "face": {"name": "Ge(100)-(2×1), with one H on each dimer atom", "made": "The slab was cut from the bulk crystal, with 7 atomic layers and an H-capped back. The lowest 2 layers and their H are held. It keeps the lattice constants of r²SCAN+rVV10, and was relaxed again in each layer's own cell."}, "molecule": {"formula": "C₁₃H₂₆O", "smiles": "C=CCCCCCCCCCCCO", "R": "11-hydroxyundecyl"}, "equation": "Ge–H* + R–CH=CH₂ → Ge–CH₂CH₂R*", "notation": "* marks what is on the face, and a negative energy is downhill from the clean face and the gas. A tilt is from the face's normal, and the thickness runs from the clean face's highest atom to each molecule's highest, both other than H, and is averaged over the cell's molecules. The change of work function is that of the vacuum level over the face, against that under the slab. It leaves out band bending.", "layers": [{"molecules_per_nm²": 3.13, "area_per_molecule_Å²": 32.0, "molecules_in_the_cell": 1, "k_points": "2×4", "energy_of_the_equation_per_molecule_eV": {"rev-vdW-DF2": -2.32, "r²SCAN+rVV10": -2.46, "optB88-vdW": -2.74, "BEEF-vdW": -1.88}, "energy_per_area_in_rev-vdW-DF2_eV_per_nm²": -7.2, "change_of_work_function_eV": {"rev-vdW-DF2": -0.24, "r²SCAN+rVV10": -0.23, "optB88-vdW": -0.25, "BEEF-vdW": -0.26}, "tilt_of_each_tail_degrees": [58], "thickness_Å": 10.3, "gauche_bonds_within_the_cell's_tails": 0, "each_molecule's_bonds_to_the_face_Å": ["C–Ge 2.01"], "packings_relaxed_with_the_potential": 80, "DFT's_other_packings_above_it_eV_per_molecule": [0.19]}], "structure_of_one_layer": {"molecules_per_nm²": 3.13, "cell_Å": [[5.657, -5.657, 0.0], [2.828, 2.828, 0.0], [0.0, 0.0, 48.0]], "atoms_Å": ["Ge 2.83 0.00 1.94 held", "H 1.98 -0.85 1.01 held", "H 3.68 0.85 1.01 held", "Ge 5.66 -2.83 1.94 held", "H 4.81 -3.67 1.00 held", "H 6.50 -1.98 1.00 held", "Ge 4.24 -1.41 3.35 held", "Ge 1.41 1.41 3.35 held", "Ge 2.85 -2.85 4.80", "Ge 5.64 -5.64 4.79", "Ge 4.25 -4.25 6.32", "Ge 1.41 -1.41 6.17", "Ge 5.67 -2.85 7.81", "Ge 2.83 0.01 7.57", "Ge 1.50 1.33 9.18", "Ge 4.16 -1.37 9.13", "Ge 0.54 -0.53 10.49", "Ge 5.11 0.51 10.40", "H 5.46 0.12 11.87", "C 3.14 2.84 12.41", "C 2.37 4.15 12.56", "C 2.42 4.74 13.98", "C 1.62 6.04 14.08", "C 1.66 6.73 15.44", "C 0.84 8.03 15.46", "C 0.83 8.73 16.82", "C 0.04 10.04 16.83", "C -0.02 10.70 18.21", "C -0.76 12.04 18.18", "C -0.88 12.72 19.55", "C -1.62 14.06 19.46", "C -1.80 14.76 20.80", "O -2.55 15.98 20.68", "H 4.18 2.94 12.79", "H 2.67 2.01 12.96", "H 1.31 3.99 12.27", "H 2.76 4.90 11.85", "H 2.03 4.01 14.71", "H 3.47 4.93 14.26", "H 1.97 6.75 13.30", "H 0.56 5.83 13.82", "H 1.28 6.04 16.22", "H 2.71 6.96 15.72", "H -0.20 7.80 15.16", "H 1.23 8.72 14.69", "H 0.41 8.04 17.58", "H 1.87 8.93 17.13", "H -0.99 9.85 16.47", "H 0.49 10.74 16.10", "H -0.52 10.02 18.92", "H 1.00 10.85 18.59", "H -1.78 11.89 17.76", "H -0.25 12.72 17.48", "H 0.12 12.87 19.98", "H -1.42 12.05 20.25", "H -1.06 14.74 18.78", "H -2.61 13.91 18.99", "H -2.39 14.12 21.48", "H -0.83 14.93 21.29", "H -1.96 16.68 20.34"]}, "run_times": ["rev-vdW-DF2 relaxation of a molecule in VASP, with the learned potential PET-MAD-S choosing the steps, 3 runs (40 atoms): 396 to 481 s each on 32 vCPUs (AMD EPYC).", "single points of a molecule in VASP, in rev-vdW-DF2, optB88-vdW, BEEF-vdW (40 atoms): 409 s on 32 vCPUs (AMD EPYC).", "single points of a molecule in VASP, in r²SCAN+rVV10 (40 atoms): 513 s on 32 vCPUs (AMD EPYC).", "search over packings with the learned potential PET-MAD-S and D3 (60 atoms): 317 s on 16 vCPUs (AMD EPYC).", "rev-vdW-DF2 relaxation in VASP, with the learned potential PET-MAD-S choosing the steps, 2 runs (60 atoms): 961 to 998 s each on 32 vCPUs (AMD EPYC).", "rev-vdW-DF2 relaxation in VASP, with the learned potential PET-MAD-S choosing the steps, 2 runs (20 atoms): 452 to 537 s each on 16 vCPUs (AMD EPYC).", "single points in VASP, in rev-vdW-DF2, optB88-vdW, BEEF-vdW (60 atoms): 1,419 s on 32 vCPUs (AMD EPYC).", "single points in VASP, in r²SCAN+rVV10, 2 runs (20 to 60 atoms): 491 to 659 s each on 32 vCPUs (AMD EPYC, Intel Xeon).", "single points in VASP, in rev-vdW-DF2, with spin (60 atoms): 386 s on 32 vCPUs (AMD EPYC).", "single points in VASP, in rev-vdW-DF2, optB88-vdW, BEEF-vdW (20 atoms): 1,617 s on 16 vCPUs (Intel Xeon)."]}